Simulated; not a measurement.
{"material": "C2/m Nb₂Se(001) on P-3m1 Ge₂As₂Te₅(0001)", "family": "metals on semiconductors and insulators", "design": {"substrate": "Ge2As2Te5", "film": "Nb2Se", "fit": 1}, "method": "One abrupt interface between two stoichiometric slabs in vacuum, at 0 K, with the film strained to the substrate. Indices are on the axes of each space group's standard setting. Each crystal was relaxed beforehand in r²SCAN+rVV10 in VASP. The learned potential PET-MAD ranked its faces and endings, and with D3 chose the arrangement, and but for magnetic metals and some other magnets set the film's thinning and inner displacements and each slab's far face, which DFT holds as they are. r²SCAN+rVV10 in our DFT code (PAW, 480 eV, dipole correction) relaxed up to 6 Å on each side of the interface, and the same atoms of each slab alone, for up to three pairs of endings. The values are those of the pair with the highest work of separation less the cost of its two cuts, which is the potential's less what the bare slabs gain in DFT. Band edges are those of the unstrained bulk crystals in HSE06, plus any spin–orbit shift from r²SCAN in VASP, lined up by the atoms' potentials in each slab's middle, and followed to the interface along any field there.", "check_against_measurements": {"summary": "The barriers were compared with published measurements on 249 pairs, whatever face was measured and with a pair's two barriers related by its measured gap, and were 0.45 eV off for electrons and 0.53 for holes (root mean square), with the largest misses on wide gaps. Their differences between two substrates under one metal beat predicting none, though for electrons only narrowly without the gaps of over 5 eV, but those between two metals on one substrate didn't: they were 0.44 eV off against 0.38, though 70% of those measured at 0.2 eV or more had the right sign. The works were compared with those of 62 pairs, mostly from liquid drops on ceramics or glass and then raised by 28% (the median by which the solid metals' calculated surface energies exceed their liquids' measured surface tensions), and were 0.76 J/m² too high on average, most of all on nitrides, SiC and diamond, and their differences were worse than predicting none (1.04 against 0.54 J/m²). The dipole is unchecked. Where two metals' barriers were calculated to differ by 0.65 eV or more, the measured difference was typically a third of that, so a ranking of metals is the calculation's, and may not hold in real contacts. The 25 electron barriers that were calculated at 0.6 eV or less, with 1.5 eV or more for holes, were 0.5 eV too low on average. About a fifth of the library was added after this comparison: most of its magnets, ordered alloys and semimetals, every crystal of over 24 atoms, and those with Pr, Nd or a noble gas. Eleven electron barriers with those metals, seven of them Cr's, were then 0.77 eV off, or 0.43 without Cr on BN, which was 2.2 eV too low. Three more were stopped unfinished.", "properties": {"electron barrier": {"bar": "missed, with an error in a change of substrate of 0.63 eV, against a bar of 0.40 and 1.31 for predicting no change", "least_change_taken_as_resolved": "0.65 eV"}, "hole barrier": {"bar": "missed, with an error in a change of substrate of 0.80 eV, against a bar of 0.40 and 1.71 for predicting no change", "least_change_taken_as_resolved": "0.8 eV"}}, "failed": {"a barrier's change between two metals on one substrate": "an error of 0.44 eV, against a bar of 0.40 and 0.38 for predicting no change", "work of separation": "an error in a change of 1.04 J/m², against a bar of 0.45 and 0.54 for predicting no change"}}, "known_limit": "Against measurements of liquid metals on crystals with a gap, this method's works of separation did worse than predicting no change. They are those of ideal, clean faces, and can be many times the measured ones, above all on diamond, SiC and nitrides.", "warnings": ["Spin–orbit coupling may close or invert Ge₂As₂Te₅'s gap, which these edges don't allow for, so they may be out by a few tenths of an eV.", "Nothing tests how far the two crystals would react in time, or whether this interface could be grown. Other faces, endings or oxygen contents can give very different values."], "caution": "Some of these results are doubtful; see the notes after them.", "substrate": {"formula": "Ge2As2Te5", "space_group": "P-3m1", "lattice_lengths_A": [4.111, 4.111, 16.885], "face": "(0001)", "cells_in_the_ending": 1, "outer_planes_before_relaxing": "Te, As at 1.5 Å", "on_the_relaxed_bare_face": "each element's outermost atom lies at a depth of 0.0 Å for Te, 1.5 Å for As and 5.1 Å for Ge", "hse06_gap_eV": 0.45, "r2scan_rvv10_gap_without_spin_orbit_coupling_eV": 0.33, "spin_orbit_coupling_included": true, "bare_ionisation_energy_eV": 4.74, "bare_electron_affinity_eV": 4.29}, "film": {"formula": "Nb2Se", "space_group": "C2/m", "lattice_lengths_A": [13.995, 3.426, 9.312], "face": "(001)", "cells_in_the_ending": 1, "outer_planes_before_relaxing": "NbSe, Se at 0.6 Å, Nb₂ at 2.3 Å, Nb at 2.6 Å", "on_the_relaxed_bare_face": "each element's outermost atom lies at a depth of 0.0 Å for Se and 0.3 Å for Nb", "note": "The lattice lengths are the unstrained crystal's, and the bare levels the strained film's.", "bare_work_function_eV": 3.71}, "fit": "4 cells of Nb₂Se(001) on 7 of Ge₂As₂Te₅(0001), with [010] along [1-100], in 102.5 Å² and 222 atoms; the film is strained by +3.9% and +2.8% in the plane and −2.7% along its normal", "values": {"electron_barrier_eV": 0.01, "hole_barrier_eV": 0.44, "work_of_separation_J_per_m2": 0.62, "shortest_distance_across_A": 2.91, "interface_dipole_eV": -0.6}, "standard_errors": {"electron_barrier_eV": 0.2, "hole_barrier_eV": 0.2, "interface_dipole_eV": 0.2}, "definitions": {"electron_barrier_eV": "The substrate's conduction edge less the Fermi level.", "hole_barrier_eV": "The Fermi level less the substrate's valence edge.", "work_of_separation_J_per_m2": "The energy to part the interface into two relaxed slabs, with the film still strained.", "shortest_distance_across_A": "The shortest distance between an atom of the substrate and one of the film.", "interface_dipole_eV": "How far joining raises the film's levels against the substrate's, from where a common vacuum level puts them.", "standard_errors": "Rough allowances for tied endings, a field in a slab, charge in r²SCAN's bands or a semimetal's gap on the k-mesh. They aren't statistical, and leave out the method's own error."}, "search": ["the learned potential PET-MAD, with D3's dispersion, relaxed 32 placings, and has a work of separation of 0.71 J/m² for this one", "Ge₂As₂Te₅ ends, before relaxing and in one cell of its face, in Te, As at 1.5 Å", "Nb₂Se ends, before relaxing and in one cell of its face, in NbSe, Se at 0.6 Å, Nb₂ at 2.3 Å, Nb at 2.6 Å"], "other_endings": [], "bonding": "shortest distance across 2.91 Å (Nb–Te, the film's atom first); contacts within 1.17 times their covalent radii and 0.7 Å of both atoms' shortest: Nb–Te 3.9 per nm² at 2.91–3.14 Å", "structure": {"cell_A": [[0.0, 7.12, 0.0], [-14.389, -3.56, 0.0], [0.0, 0.0, 64.0]], "symbols": "Te As Te Ge Te Ge Te As Te Te As Te Ge Te Ge Te As Te Te As Te Ge Te Ge Te As Te Te As Te Ge Te Ge Te As Te Te As Te Ge Te Ge Te As Te Te As Te Ge Te Ge Te As Te Te As Te Ge Te Ge Te As Te Te As Te Ge Te Ge Te As Te Te As Te Ge Te Ge Te As Te Te As Te Ge Te Ge Te As Te Te As Te Ge Te Ge Te As Te Te As Te Ge Te Ge Te As Te Te As Te Ge Te Ge Te As Te Te As Te Ge Te Ge Te As Te Nb Se Se Nb Nb Nb Nb Nb Nb Se Se Nb Nb Se Se Nb Nb Nb Nb Nb Nb Se Se Nb Nb Se Se Nb Nb Nb Nb Nb Nb Se Se Nb Nb Se Se Nb Nb Nb Nb Nb Nb Se Se Nb Nb Se Se Nb Nb Nb Nb Nb Nb Se Se Nb Nb Se Se Nb Nb Nb Nb Nb Nb Se Se Nb Nb Se Se Nb Nb Nb Nb Nb Nb Se Se Nb Nb Se Se Nb Nb Nb Nb Nb Nb Se Se Nb", "substrate_atoms": 126, "positions_from_the_learned_potential_A": [[-10.28, 1.19, 7.43], [-12.33, 0.0, 9.0], [-12.33, 2.37, 10.82], [-10.28, 1.19, 12.52], [-12.33, -0.0, 14.3], [-12.33, 2.37, 16.07], [-10.28, 1.19, 17.77], [-12.33, -0.0, 19.64], [-12.33, 2.37, 21.17], [-10.28, 1.19, 24.31], [-12.33, -0.0, 25.84], [-12.33, 2.37, 27.71], [-10.28, 1.19, 29.41], [-12.33, -0.0, 31.18], [-12.33, 2.37, 32.95], [-10.24, 1.25, 34.8], [-12.4, -0.06, 36.5], [-12.27, 2.55, 38.18], [-6.17, 1.19, 7.43], [-8.22, 0.0, 9.0], [-8.22, 2.37, 10.82], [-6.17, 1.19, 12.52], [-8.22, -0.0, 14.3], [-8.22, 2.37, 16.07], [-6.17, 1.19, 17.77], [-8.22, -0.0, 19.64], [-8.22, 2.37, 21.17], [-6.17, 1.19, 24.31], [-8.22, -0.0, 25.84], [-8.22, 2.37, 27.71], [-6.17, 1.19, 29.41], [-8.22, -0.0, 31.18], [-8.22, 2.37, 32.95], [-6.19, 1.12, 34.72], [-8.27, 0.22, 36.45], [-8.18, 2.47, 38.06], [-8.22, 4.75, 7.43], [-10.28, 3.56, 9.0], [-10.27, -1.19, 10.82], [-8.22, 4.75, 12.52], [-10.28, 3.56, 14.3], [-10.28, -1.19, 16.07], [-8.22, 4.75, 17.77], [-10.28, 3.56, 19.64], [-10.28, -1.19, 21.17], [-8.22, 4.75, 24.31], [-10.28, 3.56, 25.84], [-10.28, -1.19, 27.71], [-8.22, 4.75, 29.41], [-10.28, 3.56, 31.18], [-10.28, -1.19, 32.95], [-8.19, 4.77, 34.72], [-10.31, 3.62, 36.59], [-10.51, -0.99, 38.13], [-2.05, 1.19, 7.43], [-4.11, 0.0, 9.0], [-4.11, 2.37, 10.82], [-2.06, 1.19, 12.52], [-4.11, -0.0, 14.3], [-4.11, 2.37, 16.07], [-2.06, 1.19, 17.77], [-4.11, -0.0, 19.64], [-4.11, 2.37, 21.17], [-2.06, 1.19, 24.31], [-4.11, -0.0, 25.84], [-4.11, 2.37, 27.71], [-2.06, 1.19, 29.41], [-4.11, -0.0, 31.18], [-4.11, 2.37, 32.95], [-2.04, 1.13, 34.67], [-4.1, -0.13, 36.54], [-4.18, 2.13, 38.12], [-4.11, 4.75, 7.43], [-6.17, 3.56, 9.0], [-6.16, -1.19, 10.82], [-4.11, 4.75, 12.52], [-6.17, 3.56, 14.3], [-6.17, -1.19, 16.07], [-4.11, 4.75, 17.77], [-6.17, 3.56, 19.64], [-6.17, -1.19, 21.17], [-4.11, 4.75, 24.31], [-6.17, 3.56, 25.84], [-6.17, -1.19, 27.71], [-4.11, 4.75, 29.41], [-6.17, 3.56, 31.18], [-6.17, -1.19, 32.95], [-4.12, 4.71, 34.6], [-6.16, 3.54, 36.55], [-5.87, -1.44, 38.25], [-12.33, -2.37, 7.43], [-14.39, -3.56, 9.0], [-14.38, -1.19, 10.82], [-12.33, -2.37, 12.52], [0.0, 0.0, 14.3], [-0.0, 2.37, 16.07], [-12.33, -2.37, 17.77], [0.0, 0.0, 19.64], [-0.0, 2.37, 21.17], [-12.33, -2.37, 24.31], [0.0, 0.0, 25.84], [-0.0, 2.37, 27.71], [-12.33, -2.37, 29.41], [0.0, 0.0, 31.18], [-0.0, 2.37, 32.95], [-12.32, -2.29, 34.73], [-0.06, 0.08, 36.45], [-0.08, 2.42, 38.03], [-14.39, 1.19, 7.43], [-2.05, 3.56, 9.0], [-2.05, 5.94, 10.82], [-14.39, 1.19, 12.52], [-2.06, 3.56, 14.3], [-2.06, 5.93, 16.07], [-14.39, 1.19, 17.77], [-2.06, 3.56, 19.64], [-2.06, 5.93, 21.17], [-14.39, 1.19, 24.31], [-2.06, 3.56, 25.84], [-2.06, 5.93, 27.71], [-14.39, 1.19, 29.41], [-2.06, 3.56, 31.18], [-2.06, 5.93, 32.95], [-0.05, 4.77, 34.64], [-1.97, 3.6, 36.39], [-1.95, 5.84, 37.94], [-4.15, -0.31, 56.31], [-6.13, 5.03, 56.57], [-2.14, 5.03, 56.13], [-6.98, -0.3, 54.61], [-4.47, 5.04, 54.33], [-2.11, -0.31, 54.14], [-6.89, 5.05, 52.34], [-4.6, -0.28, 52.15], [-2.09, 5.02, 51.91], [-6.87, -0.31, 50.39], [-2.86, -0.29, 50.0], [-4.86, 5.05, 49.89], [-3.76, -0.33, 47.54], [-5.76, 5.01, 47.43], [-1.76, 5.03, 47.04], [-6.54, -0.29, 45.52], [-4.04, 5.01, 45.28], [-1.74, -0.31, 45.09], [-6.49, 5.04, 43.27], [-4.18, -0.31, 43.08], [-1.67, 5.05, 42.84], [-6.46, -0.24, 41.35], [-2.49, -0.25, 40.96], [-4.49, 5.06, 40.95], [-4.15, 3.25, 56.31], [-6.13, 1.47, 56.57], [-2.14, 1.47, 56.13], [-6.98, 3.26, 54.61], [-4.47, 1.48, 54.33], [-2.11, 3.26, 54.14], [-6.89, 1.49, 52.34], [-4.6, 3.28, 52.15], [-2.09, 1.46, 51.91], [-6.87, 3.25, 50.39], [-2.86, 3.27, 50.0], [-4.86, 1.49, 49.89], [-3.76, 3.23, 47.54], [-5.76, 1.45, 47.43], [-1.76, 1.47, 47.04], [-6.54, 3.27, 45.52], [-4.04, 1.45, 45.28], [-1.74, 3.25, 45.09], [-6.48, 1.5, 43.3], [-4.16, 3.28, 43.07], [-1.66, 1.49, 42.84], [-6.46, 3.26, 41.31], [-2.43, 3.32, 40.93], [-4.43, 1.56, 40.98], [-11.34, -2.09, 56.31], [-13.33, 3.25, 56.57], [-9.34, 3.25, 56.13], [-14.17, -2.08, 54.61], [-11.67, 3.26, 54.33], [-9.3, -2.09, 54.14], [-14.09, 3.27, 52.34], [-11.79, -2.06, 52.15], [-9.29, 3.24, 51.91], [-14.07, -2.09, 50.39], [-10.06, -2.07, 50.0], [-12.06, 3.27, 49.89], [-10.96, -2.11, 47.54], [-12.96, 3.23, 47.43], [-8.95, 3.25, 47.04], [-13.73, -2.07, 45.52], [-11.23, 3.23, 45.28], [-8.93, -2.1, 45.1], [-13.68, 3.21, 43.27], [-11.34, -2.12, 43.08], [-8.85, 3.2, 42.87], [-13.63, -2.15, 41.31], [-9.57, -2.2, 40.97], [-11.64, 3.18, 40.99], [-11.34, 1.47, 56.31], [-13.33, -0.31, 56.57], [-9.34, -0.31, 56.13], [-14.17, 1.48, 54.61], [-11.67, -0.3, 54.33], [-9.3, 1.47, 54.14], [-14.09, -0.29, 52.34], [-11.79, 1.5, 52.15], [-9.29, -0.32, 51.91], [-14.07, 1.47, 50.39], [-10.06, 1.49, 50.0], [-12.06, -0.29, 49.89], [-10.96, 1.45, 47.54], [-12.96, -0.33, 47.43], [-8.95, -0.31, 47.04], [-13.73, 1.49, 45.52], [-11.23, -0.33, 45.28], [-8.94, 1.46, 45.1], [-13.68, -0.35, 43.27], [-11.36, 1.41, 43.08], [-8.85, -0.34, 42.85], [-13.64, 1.4, 41.3], [-9.66, 1.4, 40.94], [-11.58, -0.43, 40.97]], "relaxed_positions_A": [[-10.28, 1.19, 7.43], [-12.33, 0.0, 9.0], [-12.33, 2.37, 10.82], [-10.28, 1.19, 12.52], [-12.33, 0.0, 14.3], [-12.33, 2.37, 16.07], [-10.28, 1.19, 17.77], [-12.33, 0.0, 19.64], [-12.33, 2.37, 21.17], [-10.28, 1.19, 24.31], [-12.33, 0.0, 25.84], [-12.33, 2.37, 27.71], [-10.28, 1.19, 29.41], [-12.33, 0.0, 31.18], [-12.33, 2.37, 32.95], [-10.26, 1.26, 34.75], [-12.35, -0.04, 36.47], [-12.24, 2.58, 38.23], [-6.17, 1.19, 7.43], [-8.22, 0.0, 9.0], [-8.22, 2.37, 10.82], [-6.17, 1.19, 12.52], [-8.22, 0.0, 14.3], [-8.22, 2.37, 16.07], [-6.17, 1.19, 17.77], [-8.22, 0.0, 19.64], [-8.22, 2.37, 21.17], [-6.17, 1.19, 24.31], [-8.22, 0.0, 25.84], [-8.22, 2.37, 27.71], [-6.17, 1.19, 29.41], [-8.22, 0.0, 31.18], [-8.22, 2.37, 32.95], [-6.19, 1.13, 34.67], [-8.3, 0.26, 36.37], [-8.19, 2.47, 38.04], [-8.22, 4.75, 7.43], [-10.28, 3.56, 9.0], [-10.27, -1.19, 10.82], [-8.22, 4.75, 12.52], [-10.28, 3.56, 14.3], [-10.28, -1.19, 16.07], [-8.22, 4.75, 17.77], [-10.28, 3.56, 19.64], [-10.28, -1.19, 21.17], [-8.22, 4.75, 24.31], [-10.28, 3.56, 25.84], [-10.28, -1.19, 27.71], [-8.22, 4.75, 29.41], [-10.28, 3.56, 31.18], [-10.28, -1.19, 32.95], [-8.18, 4.77, 34.66], [-10.32, 3.71, 36.68], [-10.48, -0.95, 38.13], [-2.05, 1.19, 7.43], [-4.11, 0.0, 9.0], [-4.11, 2.37, 10.82], [-2.06, 1.19, 12.52], [-4.11, 0.0, 14.3], [-4.11, 2.37, 16.07], [-2.06, 1.19, 17.77], [-4.11, 0.0, 19.64], [-4.11, 2.37, 21.17], [-2.06, 1.19, 24.31], [-4.11, 0.0, 25.84], [-4.11, 2.37, 27.71], [-2.06, 1.19, 29.41], [-4.11, 0.0, 31.18], [-4.11, 2.37, 32.95], [-2.04, 1.16, 34.64], [-4.12, -0.18, 36.63], [-4.2, 2.08, 38.18], [-4.11, 4.75, 7.43], [-6.17, 3.56, 9.0], [-6.16, -1.19, 10.82], [-4.11, 4.75, 12.52], [-6.17, 3.56, 14.3], [-6.17, -1.19, 16.07], [-4.11, 4.75, 17.77], [-6.17, 3.56, 19.64], [-6.17, -1.19, 21.17], [-4.11, 4.75, 24.31], [-6.17, 3.56, 25.84], [-6.17, -1.19, 27.71], [-4.11, 4.75, 29.41], [-6.17, 3.56, 31.18], [-6.17, -1.19, 32.95], [-4.1, 4.7, 34.56], [-6.11, 3.49, 36.63], [-5.83, -1.49, 38.31], [-12.33, -2.37, 7.43], [-14.39, -3.56, 9.0], [-14.38, -1.19, 10.82], [-12.33, -2.37, 12.52], [0.0, 0.0, 14.3], [0.0, 2.37, 16.07], [-12.33, -2.37, 17.77], [0.0, 0.0, 19.64], [0.0, 2.37, 21.17], [-12.33, -2.37, 24.31], [0.0, 0.0, 25.84], [0.0, 2.37, 27.71], [-12.33, -2.37, 29.41], [0.0, 0.0, 31.18], [0.0, 2.37, 32.95], [-12.31, -2.3, 34.71], [-0.05, 0.14, 36.49], [-0.06, 2.45, 38.0], [-14.39, 1.19, 7.43], [-2.05, 3.56, 9.0], [-2.05, 5.94, 10.82], [-14.39, 1.19, 12.52], [-2.06, 3.56, 14.3], [-2.06, 5.93, 16.07], [-14.39, 1.19, 17.77], [-2.06, 3.56, 19.64], [-2.06, 5.93, 21.17], [-14.39, 1.19, 24.31], [-2.06, 3.56, 25.84], [-2.06, 5.93, 27.71], [-14.39, 1.19, 29.41], [-2.06, 3.56, 31.18], [-2.06, 5.93, 32.95], [-0.03, 4.77, 34.62], [-1.93, 3.63, 36.35], [-1.94, 5.86, 37.95], [-4.2, -0.31, 56.35], [-6.19, 5.03, 56.6], [-2.2, 5.03, 56.17], [-7.03, -0.3, 54.65], [-4.53, 5.04, 54.37], [-2.17, -0.3, 54.18], [-6.95, 5.05, 52.38], [-4.65, -0.28, 52.18], [-2.15, 5.02, 51.94], [-6.93, -0.3, 50.42], [-2.92, -0.29, 50.03], [-4.92, 5.05, 49.93], [-3.82, -0.33, 47.57], [-5.82, 5.01, 47.47], [-1.81, 5.03, 47.08], [-6.6, -0.29, 45.56], [-4.09, 5.01, 45.32], [-1.79, -0.32, 45.12], [-6.51, 5.03, 43.32], [-4.2, -0.3, 43.14], [-1.69, 5.05, 42.92], [-6.46, -0.25, 41.39], [-2.5, -0.26, 40.99], [-4.48, 5.06, 41.04], [-4.2, 3.26, 56.35], [-6.19, 1.47, 56.6], [-2.2, 1.47, 56.17], [-7.03, 3.26, 54.65], [-4.53, 1.48, 54.37], [-2.17, 3.26, 54.18], [-6.95, 1.49, 52.38], [-4.65, 3.28, 52.18], [-2.15, 1.46, 51.94], [-6.93, 3.26, 50.42], [-2.92, 3.27, 50.03], [-4.92, 1.49, 49.93], [-3.82, 3.23, 47.57], [-5.82, 1.45, 47.47], [-1.81, 1.47, 47.08], [-6.6, 3.27, 45.56], [-4.09, 1.45, 45.32], [-1.79, 3.24, 45.12], [-6.51, 1.49, 43.35], [-4.19, 3.27, 43.13], [-1.69, 1.49, 42.92], [-6.47, 3.26, 41.35], [-2.45, 3.32, 40.95], [-4.44, 1.56, 41.03], [-11.4, -2.09, 56.35], [-13.38, 3.25, 56.6], [-9.39, 3.25, 56.17], [-14.23, -2.08, 54.65], [-11.72, 3.26, 54.37], [-9.36, -2.08, 54.18], [-14.14, 3.27, 52.38], [-11.85, -2.06, 52.18], [-9.34, 3.24, 51.94], [-14.12, -2.08, 50.42], [-10.11, -2.07, 50.03], [-12.11, 3.27, 49.93], [-11.01, -2.11, 47.57], [-13.01, 3.23, 47.47], [-9.01, 3.25, 47.08], [-13.79, -2.07, 45.56], [-11.29, 3.23, 45.32], [-8.99, -2.1, 45.13], [-13.7, 3.21, 43.32], [-11.37, -2.11, 43.13], [-8.87, 3.19, 42.93], [-13.64, -2.14, 41.36], [-9.6, -2.2, 41.0], [-11.64, 3.18, 41.05], [-11.4, 1.47, 56.35], [-13.38, -0.31, 56.6], [-9.39, -0.31, 56.17], [-14.23, 1.48, 54.65], [-11.72, -0.3, 54.37], [-9.36, 1.48, 54.18], [-14.14, -0.29, 52.38], [-11.85, 1.5, 52.18], [-9.34, -0.32, 51.94], [-14.12, 1.48, 50.42], [-10.11, 1.49, 50.03], [-12.11, -0.29, 49.93], [-11.01, 1.45, 47.57], [-13.01, -0.33, 47.47], [-9.01, -0.31, 47.08], [-13.79, 1.49, 45.56], [-11.29, -0.33, 45.32], [-8.99, 1.46, 45.13], [-13.71, -0.35, 43.32], [-11.38, 1.4, 43.13], [-8.87, -0.35, 42.93], [-13.64, 1.4, 41.34], [-9.66, 1.4, 40.97], [-11.59, -0.43, 41.02]], "largest_force_eV_per_A": 0.03}, "notes_on_the_results": {"warnings": ["The Fermi level has reached r²SCAN's own conduction band, whose carriers hold it back, so the barriers are less sure. The edges are read just behind the relaxed atoms."]}, "run_times": ["structure search with the learned potential PET-MAD and D3 (222 atoms): 218 s on 16 vCPUs (Intel Xeon).", "r²SCAN+rVV10 potentials and edges of a bulk crystal in our DFT code (9 atoms): 10 s on 16 vCPUs (Intel Xeon).", "HSE06 band edges of a bulk crystal in our DFT code (9 atoms): 16 s on 16 vCPUs (Intel Xeon).", "r²SCAN+rVV10 relaxation of a slab in our DFT code, 3 runs (96 to 222 atoms): 203 to 1,453 s each on 16 vCPUs (Intel Xeon).", "r²SCAN+rVV10 single point of a slab in our DFT code (222 atoms): 589 s on 60 vCPUs (Intel Xeon).", "r²SCAN+rVV10 single point of a slab in our DFT code, 2 runs (96 to 126 atoms): 154 to 422 s each on 16 vCPUs (Intel Xeon)."]}